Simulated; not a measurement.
{"series": "Diffusion of B along the Σ5 (210)[001] symmetric tilt boundary of metals", "what_changes": "the host", "about": "These values are gathered from the members' own records, and the series may have further members that aren't given here. A pair of members is compared in the methods that have both. The methods disagree on it if two put it in opposite orders, each by more than any stated margin, and it's otherwise too close to tell if one is within that margin. Signs are counted likewise. A percentage is null where the mean size is within the margin. Agreement between methods doesn't show that they're right.", "quantities": [{"quantity": "activation energy in the easiest direction, in eV", "methods_and_checks": [{"for": ["Al (fcc)", "Cu (fcc)", "Mo (bcc)", "Rh (fcc)", "Ag (fcc)", "W (bcc)", "Ir (fcc)", "Au (fcc)"], "about": "r²SCAN forms and saddles in the DFT code, from a learned potential's search, with the other methods as single points on those structures, scaled to their own lattices. They're at 0 K, with one defect in a small periodic cell. Each activation energy counts from the lowest state in its own cell, so a boundary that binds the mover can have a higher one than the crystal and still carry more. H, B, C, N and O were made to travel only as interstitials. This sort missed its lab check, of activation energies in metals. Differences between guests in one metal were off by 0.41 eV, or 148% of their measured size. Differences between metals' self-diffusion were off by 0.50 eV, or 54% of their measured size. Most guests' measurements are of the triple product, which includes segregation, and were compared with the route's top over the guest in the perfect crystal. The median of three of our higher-energy boundaries stood for a polycrystal. Each was taken in its easiest direction, though a real polycrystal needs the harder ones too."}, {"for": ["Ni (fcc)"], "about": "Each activation energy counts from the lowest state in its own cell, so a boundary that binds the mover can have a higher one than the crystal and still carry more. H, B, C, N and O were made to travel only as interstitials. This sort missed its lab check, of activation energies in metals. Differences between guests in one metal were off by 0.41 eV, or 148% of their measured size. Differences between metals' self-diffusion were off by 0.50 eV, or 54% of their measured size. Most guests' measurements are of the triple product, which includes segregation, and were compared with the route's top over the guest in the perfect crystal. The median of three of our higher-energy boundaries stood for a polycrystal. Each was taken in its easiest direction, though a real polycrystal needs the harder ones too."}], "members": [{"member": "Al (fcc)", "r²SCAN": 0.54, "PBEsol": 0.35, "RPBE": 0.36}, {"member": "Ni (fcc)"}, {"member": "Cu (fcc)", "r²SCAN": 1.02, "PBEsol": 1.07, "RPBE": 0.83}, {"member": "Mo (bcc)", "note": "For B as an interstitial, at the boundary: in this narrow cell it can travel through its periodic image, by a closed row of displaced atoms or by leaving a part of itself behind, which is no lone defect's route. Such forms, and the hops whose proposed paths do so, were set aside. ", "r²SCAN": 1.67, "PBEsol": 1.74, "RPBE": 1.65}, {"member": "Rh (fcc)", "r²SCAN": 1.41, "PBEsol": 1.46, "RPBE": 1.32}, {"member": "Ag (fcc)"}, {"member": "W (bcc)", "note": "For B as an interstitial, at the boundary: in this narrow cell it can travel through its periodic image, by a closed row of displaced atoms or by leaving a part of itself behind, which is no lone defect's route. Such forms, and the hops whose proposed paths do so, were set aside. For B as an interstitial, at the boundary: its highest hop along [001] moves 6 atoms at once, by 6.4 Å in all, in a cell only 7.1 Å wide, so its barrier may depend on that width.", "r²SCAN": 2.26, "PBEsol": 2.31, "RPBE": 2.23}, {"member": "Ir (fcc)", "r²SCAN": 1.54, "PBEsol": 1.63, "RPBE": 1.46}, {"member": "Au (fcc)", "r²SCAN": 0.3, "PBEsol": 0.32, "RPBE": 0.28}]}, {"quantity": "segregation energy of the lowest state, in eV (negative where it's bound)", "methods_and_checks": [{"for": ["Al (fcc)", "Cu (fcc)", "Mo (bcc)", "Rh (fcc)", "Ag (fcc)", "W (bcc)", "Ir (fcc)", "Au (fcc)"], "about": "r²SCAN forms and saddles in the DFT code, from a learned potential's search, with the other methods as single points on those structures, scaled to their own lattices. They're at 0 K, with one defect in a small periodic cell. Each activation energy counts from the lowest state in its own cell, so a boundary that binds the mover can have a higher one than the crystal and still carry more. H, B, C, N and O were made to travel only as interstitials. This sort missed its lab check, of activation energies in metals. Differences between guests in one metal were off by 0.41 eV, or 148% of their measured size. Differences between metals' self-diffusion were off by 0.50 eV, or 54% of their measured size. Most guests' measurements are of the triple product, which includes segregation, and were compared with the route's top over the guest in the perfect crystal. The median of three of our higher-energy boundaries stood for a polycrystal. Each was taken in its easiest direction, though a real polycrystal needs the harder ones too."}, {"for": ["Ni (fcc)"], "about": "Each activation energy counts from the lowest state in its own cell, so a boundary that binds the mover can have a higher one than the crystal and still carry more. H, B, C, N and O were made to travel only as interstitials. This sort missed its lab check, of activation energies in metals. Differences between guests in one metal were off by 0.41 eV, or 148% of their measured size. Differences between metals' self-diffusion were off by 0.50 eV, or 54% of their measured size. Most guests' measurements are of the triple product, which includes segregation, and were compared with the route's top over the guest in the perfect crystal. The median of three of our higher-energy boundaries stood for a polycrystal. Each was taken in its easiest direction, though a real polycrystal needs the harder ones too."}], "members": [{"member": "Al (fcc)", "r²SCAN": -1.06, "PBEsol": -0.78, "RPBE": -0.75}, {"member": "Ni (fcc)"}, {"member": "Cu (fcc)", "r²SCAN": -1.61, "PBEsol": -1.68, "RPBE": -1.25}, {"member": "Mo (bcc)", "note": "For B as an interstitial, at the boundary: in this narrow cell it can travel through its periodic image, by a closed row of displaced atoms or by leaving a part of itself behind, which is no lone defect's route. Such forms, and the hops whose proposed paths do so, were set aside. ", "r²SCAN": -3.21, "PBEsol": -3.24, "RPBE": -3.0}, {"member": "Rh (fcc)", "r²SCAN": -1.2, "PBEsol": -1.27, "RPBE": -1.04}, {"member": "Ag (fcc)", "r²SCAN": -0.53, "PBEsol": -0.67, "RPBE": -0.33}, {"member": "W (bcc)", "note": "For B as an interstitial, at the boundary: in this narrow cell it can travel through its periodic image, by a closed row of displaced atoms or by leaving a part of itself behind, which is no lone defect's route. Such forms, and the hops whose proposed paths do so, were set aside. For B as an interstitial, at the boundary: its highest hop along [001] moves 6 atoms at once, by 6.4 Å in all, in a cell only 7.1 Å wide, so its barrier may depend on that width.", "r²SCAN": -4.2, "PBEsol": -4.16, "RPBE": -3.95}, {"member": "Ir (fcc)", "r²SCAN": -1.85, "PBEsol": -1.9, "RPBE": -1.68}, {"member": "Au (fcc)", "r²SCAN": -0.71, "PBEsol": -0.82, "RPBE": -0.54}]}, {"quantity": "activation energy in the easiest direction less the perfect crystal's, in eV", "methods_and_checks": [{"for": ["Al (fcc)", "Cu (fcc)", "Mo (bcc)", "Rh (fcc)", "Ag (fcc)", "W (bcc)", "Ir (fcc)", "Au (fcc)"], "about": "r²SCAN forms and saddles in the DFT code, from a learned potential's search, with the other methods as single points on those structures, scaled to their own lattices. They're at 0 K, with one defect in a small periodic cell. Each activation energy counts from the lowest state in its own cell, so a boundary that binds the mover can have a higher one than the crystal and still carry more. H, B, C, N and O were made to travel only as interstitials. This sort missed its lab check, of activation energies in metals. Differences between guests in one metal were off by 0.41 eV, or 148% of their measured size. Differences between metals' self-diffusion were off by 0.50 eV, or 54% of their measured size. Most guests' measurements are of the triple product, which includes segregation, and were compared with the route's top over the guest in the perfect crystal. The median of three of our higher-energy boundaries stood for a polycrystal. Each was taken in its easiest direction, though a real polycrystal needs the harder ones too."}, {"for": ["Ni (fcc)"], "about": "Each activation energy counts from the lowest state in its own cell, so a boundary that binds the mover can have a higher one than the crystal and still carry more. H, B, C, N and O were made to travel only as interstitials. This sort missed its lab check, of activation energies in metals. Differences between guests in one metal were off by 0.41 eV, or 148% of their measured size. Differences between metals' self-diffusion were off by 0.50 eV, or 54% of their measured size. Most guests' measurements are of the triple product, which includes segregation, and were compared with the route's top over the guest in the perfect crystal. The median of three of our higher-energy boundaries stood for a polycrystal. Each was taken in its easiest direction, though a real polycrystal needs the harder ones too."}], "members": [{"member": "Al (fcc)", "r²SCAN": -0.47, "PBEsol": -0.54, "RPBE": -0.48}, {"member": "Ni (fcc)"}, {"member": "Cu (fcc)", "r²SCAN": 0.06, "PBEsol": 0.09, "RPBE": -0.05}, {"member": "Mo (bcc)", "note": "For B as an interstitial, at the boundary: in this narrow cell it can travel through its periodic image, by a closed row of displaced atoms or by leaving a part of itself behind, which is no lone defect's route. Such forms, and the hops whose proposed paths do so, were set aside. ", "r²SCAN": 0.39, "RPBE": 0.45}, {"member": "Rh (fcc)", "r²SCAN": -0.76, "PBEsol": -0.84, "RPBE": -0.73}, {"member": "Ag (fcc)"}, {"member": "W (bcc)", "note": "For B as an interstitial, at the boundary: in this narrow cell it can travel through its periodic image, by a closed row of displaced atoms or by leaving a part of itself behind, which is no lone defect's route. Such forms, and the hops whose proposed paths do so, were set aside. For B as an interstitial, at the boundary: its highest hop along [001] moves 6 atoms at once, by 6.4 Å in all, in a cell only 7.1 Å wide, so its barrier may depend on that width.", "PBEsol": 0.71, "RPBE": 0.67}, {"member": "Ir (fcc)", "r²SCAN": -0.86, "PBEsol": -0.87, "RPBE": -0.8}, {"member": "Au (fcc)", "PBEsol": -0.43}]}, {"quantity": "activation energy of that mover's dilute flux in the easiest direction less the perfect crystal's, in eV (with the segregation energy counted)", "methods_and_checks": [{"for": ["Al (fcc)", "Cu (fcc)", "Mo (bcc)", "Rh (fcc)", "Ag (fcc)", "W (bcc)", "Ir (fcc)", "Au (fcc)"], "about": "r²SCAN forms and saddles in the DFT code, from a learned potential's search, with the other methods as single points on those structures, scaled to their own lattices. They're at 0 K, with one defect in a small periodic cell. Each activation energy counts from the lowest state in its own cell, so a boundary that binds the mover can have a higher one than the crystal and still carry more. H, B, C, N and O were made to travel only as interstitials. This sort missed its lab check, of activation energies in metals. Differences between guests in one metal were off by 0.41 eV, or 148% of their measured size. Differences between metals' self-diffusion were off by 0.50 eV, or 54% of their measured size. Most guests' measurements are of the triple product, which includes segregation, and were compared with the route's top over the guest in the perfect crystal. The median of three of our higher-energy boundaries stood for a polycrystal. Each was taken in its easiest direction, though a real polycrystal needs the harder ones too."}, {"for": ["Ni (fcc)"], "about": "Each activation energy counts from the lowest state in its own cell, so a boundary that binds the mover can have a higher one than the crystal and still carry more. H, B, C, N and O were made to travel only as interstitials. This sort missed its lab check, of activation energies in metals. Differences between guests in one metal were off by 0.41 eV, or 148% of their measured size. Differences between metals' self-diffusion were off by 0.50 eV, or 54% of their measured size. Most guests' measurements are of the triple product, which includes segregation, and were compared with the route's top over the guest in the perfect crystal. The median of three of our higher-energy boundaries stood for a polycrystal. Each was taken in its easiest direction, though a real polycrystal needs the harder ones too."}], "members": [{"member": "Al (fcc)", "r²SCAN": -1.53, "PBEsol": -1.32, "RPBE": -1.23}, {"member": "Ni (fcc)"}, {"member": "Cu (fcc)", "r²SCAN": -1.55, "PBEsol": -1.59, "RPBE": -1.3}, {"member": "Mo (bcc)", "note": "For B as an interstitial, at the boundary: in this narrow cell it can travel through its periodic image, by a closed row of displaced atoms or by leaving a part of itself behind, which is no lone defect's route. Such forms, and the hops whose proposed paths do so, were set aside. ", "r²SCAN": -2.82, "PBEsol": -2.73, "RPBE": -2.55}, {"member": "Rh (fcc)", "r²SCAN": -1.95, "PBEsol": -2.12, "RPBE": -1.76}, {"member": "Ag (fcc)", "r²SCAN": -1.04, "PBEsol": -1.24, "RPBE": -0.84}, {"member": "W (bcc)", "note": "For B as an interstitial, at the boundary: in this narrow cell it can travel through its periodic image, by a closed row of displaced atoms or by leaving a part of itself behind, which is no lone defect's route. Such forms, and the hops whose proposed paths do so, were set aside. For B as an interstitial, at the boundary: its highest hop along [001] moves 6 atoms at once, by 6.4 Å in all, in a cell only 7.1 Å wide, so its barrier may depend on that width.", "r²SCAN": -3.63, "PBEsol": -3.45, "RPBE": -3.29}, {"member": "Ir (fcc)", "r²SCAN": -2.71, "PBEsol": -2.78, "RPBE": -2.48}, {"member": "Au (fcc)", "r²SCAN": -1.01, "PBEsol": -1.25, "RPBE": -0.85}]}]}